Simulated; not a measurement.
{"reaction": "MoOF4 + CH3CH(CH3)OH → MoO(CH3CH(CH3)O)F3 + HF", "what": "Protolysis in the gas: the CH3CH(CH3)O of CH3CH(CH3)OH takes the place of F on Mo, and that leaves with its H.", "abbreviations": {"CH3CH(CH3)O": "isopropoxide"}, "about": "One reaction of two uncharged molecules in the gas. The first is a precursor for atomic layer or chemical vapour deposition, a fragment of one or the product of its earlier exchanges, and the other a co-reactant, etchant, by-product or radical that it may meet. Such reactions run where doses overlap, and are only analogues of those on a surface. The reaction was listed by rule, so the same pair may react faster in another way, and its molecules may never have been made. Each is taken as a monomer, though some, such as BH3 and many of Al's, dimerise. Formulas show which atoms are joined, and no multiple bonds.", "method": {"program": "PySCF 2.15.1, in Gaussian basis sets with density fitting. Elements beyond Kr have scalar-relativistic core potentials, and lighter ones no relativity.", "search": "The learned potential OrbMol-v2 searched each molecule's shapes, conformers and spins. It sought the path from random guesses with the bonds half made, and by drawing the free molecules together, and followed each saddle down on both sides. Isomers of one complex are taken to interconvert freely.", "structures": "The lowest few forms of each molecule and the lowest path's saddles were relaxed in ωB97X-D3(BJ), in def2-TZVP with def2-SVP on C and H. So were that path's intermediates, and the reactants' complex and the deepest one where the potential binds them by over 34 kJ/mol, in one whole spin. That functional also gave the harmonic vibrations (by finite differences), the dipoles, the Mayer bond orders and the Hirshfeld charges, whose free atoms are spherical, spin-restricted Hartree–Fock ones.", "energies": "Single points on those structures in def2-TZVPD, with no counterpoise correction. ωB97M-V is the main method, and each molecule has the spin that is lowest in it. Open shells are unrestricted, and so is a singlet saddle, pair's complex or molecule with a partly filled d shell, where ωB97X-D3(BJ) finds that lower. Those states were tested for stability only in that functional, from which the others start. The d⁰ molecules of Cr, Ru and Os were tested too, unless a doubt says otherwise, but are taken as open shells only where all four functionals prefer that by 8 kJ/mol or more, since exact exchange favours it. Other singlet molecules are restricted and untested. r²SCAN has no exact exchange, and usually puts barriers too low. Spin–orbit coupling is left out, but for the levels of free O, OH and halogen atoms, which are from separate first-order PBE0 runs in our DFT code.", "CCSD(T)": "On restricted Hartree–Fock orbitals with a frozen core, in def2-TZVPP, plus MP2's change on going to def2-QZVPP. It isn't extrapolated to a complete basis. Transition metals' outer s and p shells, and the d shells of Ga to Br and In to I, are correlated in these valence bases with no counterpoise correction, which overbinds their saddles and complexes (by up to 26 kJ/mol, or 39%, in a few tests in MP2).", "thermal_terms": "Ideal gases at 1 bar, of rigid rotors with unscaled harmonic vibrations, each in one conformer. The entropy of modes under about 100 cm⁻¹ is damped by Grimme's formula. All the methods share these terms.", "rates": "Transition-state theory from the free reactants over each saddle, with Eckart's tunnelling. That is in series with their meeting, as hard spheres 5 Å across, and with the products' parting, by detailed balance with such a meeting (or for a single product, with its falling apart at kT/h). They're forward rates, in the limit of high pressure, with any complex in a steady state. An error of 10 kJ/mol changes one eightfold at 300 °C. The shared entropies' error can be tenfold too, and isn't in the spread."}, "known_errors": ["Against measurements on small molecules, ωB97M-V missed three of our five marks. Its reaction enthalpies are off by 7 kJ/mol on average (8%) in 27 cases with no transition metal, which passed, and by 20 (24%) in 14 with one, which missed. Its 16 rates of abstraction are off threefold on average, which passed. Its 12 other rates are off twentyfold, and their changes between like cases by 106%, which missed. The worst are its only two of transition metals: Ti(NMe2)4 with NH3 is ten million times too slow, for no known reason, and Fe(CO)4 with H2, which changes spin, 20,000 times too fast. Its 20 activation energies are off by 7 kJ/mol (42%), which missed. In that order CCSD(T), which lacks that Ti case, is off by 6%, 16%, elevenfold, eightfold and 21%. Four more cases have no calculated rate. Nearly all the rates are of silanes and germanes, and none is of Mo, W, Ru, Rh or Ir, nor of an exchange between centres, a silylation, an addition to an oxo or a transfer of O.", "In 47 random cases with a rate, most of them small, a separate search from other random starts gave one over ten times higher in 1 (2%), by 300,000 times, and over ten times lower in 2.", "DFT refines only the potential's lowest saddle for a stage, unless that fails. "], "molecules": {"MoOF4": {"spin": "singlet", "reacting_bonds": ["Mo–F 1.84 Å, order 0.90"], "charges_e": ["Mo +1.13"], "dipole_D": 0.24, "symmetry_number": 4}, "CH3CH(CH3)OH": {"spin": "singlet", "reacting_bonds": ["H–O 0.96 Å, order 0.98"], "dipole_D": 1.7, "symmetry_number": 1}, "MoO(CH3CH(CH3)O)F3": {"spin": "singlet", "reacting_bonds": ["Mo–O 1.82 Å, order 1.10"], "charges_e": ["Mo +1.05"], "dipole_D": 4.55, "symmetry_number": 1}, "HF": {"spin": "singlet", "reacting_bonds": ["H–F 0.93 Å, order 0.97"], "dipole_D": 1.9, "symmetry_number": 1}}, "reaction_enthalpy_at_298_K_kJ_mol": {"ωB97M-V": -10.2, "PW6B95-D3(BJ)": -17.6, "PBE0-D3(BJ)": -15.6, "r²SCAN-D4": -10.6, "CCSD(T)": -23.8, "range": "13.6 kJ/mol, 87% of their mean size", "signs": "agree"}, "of_which_zero_point_kJ_mol": -5.9, "reaction_entropy_at_298_K_J_mol_K": -27.4, "ωB97M-V_reaction_free_energy_at_1_bar_kJ_mol": {"100 °C": 0.6, "200 °C": 4.2, "300 °C": 7.7, "400 °C": 11.3}, "paths": [{"whole_spin": "singlet", "tries": 176, "path": "The lowest found. A lower one may exist.", "stages": [{"saddle_between": "the reactants' complex and the products' complex, by descents on the potential, whose saddle is like this one", "imaginary_mode_cm-1": "700i", "enthalpy_over_the_free_reactants_at_298_K_kJ_mol": {"ωB97M-V": -1.1, "PW6B95-D3(BJ)": 1.4, "PBE0-D3(BJ)": -2.6, "r²SCAN-D4": -9.9, "CCSD(T)": -10.6, "range": "12.0 kJ/mol, of values near zero", "signs": "too near zero to tell"}, "of_which_zero_point_kJ_mol": -4.7, "entropy_at_298_K_J_mol_K": -175.4, "parting": ["Mo–F 2.21 Å, order 0.42", "H–O 1.18 Å, order 0.49"], "forming": ["Mo–O 2.02 Å, order 0.67", "H–F 1.19 Å, order 0.44"], "charge_on_the_first_reactants_atoms_e": -0.13, "structure_Å": "Mo 0.00 0.00 0.00; F 0.70 -0.16 1.68; F -1.83 0.96 0.77; F -1.00 -1.53 0.30; F 0.52 1.75 -0.12; O 1.10 -0.67 -1.01; C -1.18 -0.72 -3.46; H -0.24 -1.18 -3.14; H -0.96 0.22 -3.99; H -1.68 -1.40 -4.17; C -2.10 -0.46 -2.28; H -2.30 -1.39 -1.74; C -3.42 0.20 -2.67; H -3.98 -0.47 -3.35; H -3.24 1.15 -3.19; H -4.04 0.39 -1.79; O -1.43 0.44 -1.36; H -2.00 0.82 -0.40"}], "lowest_complexes_found": [{"what": "the reactants' complex", "enthalpy_over_the_free_reactants_at_298_K_kJ_mol": {"ωB97M-V": -81.7, "PW6B95-D3(BJ)": -77.6, "PBE0-D3(BJ)": -74.4, "r²SCAN-D4": -79.1, "range": "7.3 kJ/mol, 9% of their mean size", "signs": "agree"}, "entropy_at_298_K_J_mol_K": -160.6, "parting": ["Mo–F 1.85 Å, order 0.88", "H–O 0.97 Å, order 0.95"], "forming": ["Mo–O 2.35 Å, order 0.25", "H–F 2.57 Å, order 0.00"], "charge_on_the_first_reactants_atoms_e": -0.18}]}], "rates": {"°C": [100, 200, 300, 400], "log10_rate_constant_cm3_per_molecule_and_s": {"ωB97M-V": [-15.5, -15.5, -15.4, -15.3], "PW6B95-D3(BJ)": [-15.8, -15.6, -15.5, -15.4], "PBE0-D3(BJ)": [-15.3, -15.2, -15.2, -15.1], "r²SCAN-D4": [-14.3, -14.4, -14.5, -14.6], "CCSD(T)": [-14.2, -14.4, -14.5, -14.5], "range": [1.6, 1.2, 1.0, 0.9]}, "ωB97M-V_log10_chance_per_collision": [-6.1, -6.0, -6.0, -5.9], "ωB97M-V_limited_at_300_°C_by": "a saddle", "ωB97M-V_tunnelling_factor_at_the_highest_saddle": [0.9, 0.91, 0.92, 0.92]}, "run_times": ["search over shapes, conformers and spins, with the learned potential OrbMol-v2, 4 runs (2 to 16 atoms): 12 to 86 s each on 4 vCPUs (AMD EPYC).", "ωB97X-D3(BJ) relaxations and vibrations, and single points in four functionals, in PySCF, 2 runs (6 to 16 atoms): 175 to 2,565 s each on 8 vCPUs (AMD EPYC).", "ωB97X-D3(BJ) relaxations and vibrations, and single points in four functionals, in PySCF, 2 runs (2 to 12 atoms): 10 to 201 s each on 4 vCPUs (AMD EPYC).", "search for a reaction's path, with the learned potential OrbMol-v2, 2 runs (18 atoms): 666 to 706 s each on 16 vCPUs (AMD EPYC).", "ωB97X-D3(BJ) saddle search and vibrations, and single points in four functionals, in PySCF (18 atoms): 1,000 s on 16 vCPUs (AMD EPYC).", "ωB97X-D3(BJ) relaxation of a complex, its vibrations, and single points in four functionals, in PySCF (18 atoms): 1,336 s on 16 vCPUs (Intel Xeon).", "CCSD(T) in a triple-zeta basis, and MP2 in that and a quadruple-zeta one, in PySCF, 2 runs (16 to 18 atoms): 4,853 to 10,424 s each on 32 vCPUs (AMD EPYC, Intel Xeon).", "CCSD(T) in a triple-zeta basis, and MP2 in that and a quadruple-zeta one, in PySCF, 2 runs (6 to 12 atoms): 253 to 485 s each on 8 vCPUs (AMD EPYC, Intel Xeon).", "CCSD(T) in a triple-zeta basis, and MP2 in that and a quadruple-zeta one, in PySCF (2 atoms): 4 s on 4 vCPUs (AMD EPYC)."]}